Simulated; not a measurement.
{"series": "Paramagnetic pairs with Ca on a site of Ga in wurtzite GaN, at the charge -1", "what_changes": "its partner (a small v is a vacancy)", "about": "These values are gathered from the members' own records, and the series may have further members that aren't given here. A pair of members is compared in the methods that have both. The methods disagree on it if two put it in opposite orders, each by more than any stated margin, and it's otherwise too close to tell if one is within that margin. Signs are counted likewise. A percentage is null where the mean size is within the margin. Agreement between methods doesn't show that they're right.", "quantities": [{"quantity": "the principal hyperfine coupling of ⁶⁹Ga, for the shell and along the axis where it's largest in HSE06, in MHz", "methods_and_checks": ["These are calculated by DFT in VASP, in HSE06, a dielectric-dependent PBE0, r²SCAN and PBEsol, all at HSE06's static structure, with no spin–orbit coupling. Even in the hybrids, a small isotropic part can be off by tens of per cent or more for that reason, as each record's tests on radicals show. Each cell has one k-point. For the same spin density a coupling goes as 1/S. Against measured couplings, HSE06's median error in size was 7% for nuclei other than transition-metal guests' own, which passed our check, and 39% for those, which missed it: d³ and d⁵ ions were too small, and the d⁷ and d⁸ ions of Co, Ni and Cu too large."], "members": [{"member": "Be_Ga, S = 1/2", "HSE06": -98.7, "DD-PBE0": -93.6, "r²SCAN": -98.1, "PBEsol": -77.0}, {"member": "Ca_Ga, S = 1/2", "HSE06": -101.0, "DD-PBE0": -97.4, "r²SCAN": -102.0, "PBEsol": -76.9}, {"member": "Cd_Ga, S = 1/2", "HSE06": -96.1, "DD-PBE0": -90.3, "r²SCAN": -91.0, "PBEsol": -65.6}, {"member": "F_i, S = 1/2", "HSE06": -129.0, "DD-PBE0": -125.0, "r²SCAN": -128.0, "PBEsol": -96.6}, {"member": "Fe_Ga, S = 5/2", "HSE06": 12.0, "DD-PBE0": 13.1, "r²SCAN": 14.1, "PBEsol": 17.2}, {"member": "Mg_Ga, S = 1/2", "HSE06": -102.0, "DD-PBE0": -98.3, "r²SCAN": -102.0, "PBEsol": -76.2}, {"member": "Mn_Ga, S = 2", "HSE06": 27.8, "DD-PBE0": 29.2, "r²SCAN": 33.9, "PBEsol": 36.5}, {"member": "Zn_Ga, S = 1/2", "HSE06": -99.2, "DD-PBE0": -93.5, "r²SCAN": -94.8, "PBEsol": -69.5}], "agreement": {"margin": 1.0, "all methods": {"on_each_member's_sign": {"agree": 8, "disagree": 0}, "on_each_pair's_order": {"agree": 24, "disagree": 0, "too_close_to_tell": 4}}, "DD-PBE0 against HSE06": {"on_each_member's_sign": {"agree": 8, "disagree": 0}, "on_each_pair's_order": {"agree": 26, "disagree": 0, "too_close_to_tell": 2}, "mean_difference": 3.8, "mean_absolute_difference_as_percent_of_the_mean_size": 4.6, "mean_absolute_difference_in_changes_between_members_as_percent_of_their_mean_size": 3.5}, "r²SCAN against HSE06": {"on_each_member's_sign": {"agree": 8, "disagree": 0}, "on_each_pair's_order": {"agree": 26, "disagree": 0, "too_close_to_tell": 2}, "mean_difference": 2.29, "mean_absolute_difference_as_percent_of_the_mean_size": 3.0, "mean_absolute_difference_in_changes_between_members_as_percent_of_their_mean_size": 5.2}, "PBEsol against HSE06": {"on_each_member's_sign": {"agree": 8, "disagree": 0}, "on_each_pair's_order": {"agree": 24, "disagree": 0, "too_close_to_tell": 4}, "mean_difference": 22.3, "mean_absolute_difference_as_percent_of_the_mean_size": 26.7, "mean_absolute_difference_in_changes_between_members_as_percent_of_their_mean_size": 19.3}}}, {"quantity": "the principal hyperfine coupling of ¹⁴N, for the shell and along the axis where it's largest in HSE06, in MHz", "methods_and_checks": ["These are calculated by DFT in VASP, in HSE06, a dielectric-dependent PBE0, r²SCAN and PBEsol, all at HSE06's static structure, with no spin–orbit coupling. Even in the hybrids, a small isotropic part can be off by tens of per cent or more for that reason, as each record's tests on radicals show. Each cell has one k-point. For the same spin density a coupling goes as 1/S. Against measured couplings, HSE06's median error in size was 7% for nuclei other than transition-metal guests' own, which passed our check, and 39% for those, which missed it: d³ and d⁵ ions were too small, and the d⁷ and d⁸ ions of Co, Ni and Cu too large."], "members": [{"member": "Be_Ga, S = 1/2", "HSE06": 104.0, "DD-PBE0": 99.6, "r²SCAN": 122.0, "PBEsol": 74.7}, {"member": "Ca_Ga, S = 1/2", "HSE06": 97.2, "DD-PBE0": 93.2, "r²SCAN": 116.0, "PBEsol": 62.3}, {"member": "Cd_Ga, S = 1/2", "HSE06": 95.9, "DD-PBE0": 89.6, "r²SCAN": 106.0, "PBEsol": 59.3}, {"member": "F_i, S = 1/2", "HSE06": 101.0, "DD-PBE0": 96.8, "r²SCAN": 121.0, "PBEsol": 72.2}, {"member": "Fe_Ga, S = 5/2", "HSE06": 7.7, "DD-PBE0": 7.55, "r²SCAN": 9.25, "PBEsol": 7.0}, {"member": "Mg_Ga, S = 1/2", "HSE06": 99.7, "DD-PBE0": 95.0, "r²SCAN": 116.0, "PBEsol": 65.2}, {"member": "Mn_Ga, S = 2", "HSE06": -5.55, "DD-PBE0": -4.54, "r²SCAN": -3.42, "PBEsol": -1.99}, {"member": "Zn_Ga, S = 1/2", "HSE06": 100.0, "DD-PBE0": 94.3, "r²SCAN": 112.0, "PBEsol": 64.1}], "agreement": {"margin": 1.0, "all methods": {"on_each_member's_sign": {"agree": 8, "disagree": 0}, "on_each_pair's_order": {"agree": 23, "disagree": 1, "too_close_to_tell": 4}}, "DD-PBE0 against HSE06": {"on_each_member's_sign": {"agree": 8, "disagree": 0}, "on_each_pair's_order": {"agree": 26, "disagree": 0, "too_close_to_tell": 2}, "mean_difference": -3.56, "mean_absolute_difference_as_percent_of_the_mean_size": 5.0, "mean_absolute_difference_in_changes_between_members_as_percent_of_their_mean_size": 6.5}, "r²SCAN against HSE06": {"on_each_member's_sign": {"agree": 8, "disagree": 0}, "on_each_pair's_order": {"agree": 23, "disagree": 1, "too_close_to_tell": 4}, "mean_difference": 12.4, "mean_absolute_difference_as_percent_of_the_mean_size": 16.2, "mean_absolute_difference_in_changes_between_members_as_percent_of_their_mean_size": 19.3}, "PBEsol against HSE06": {"on_each_member's_sign": {"agree": 8, "disagree": 0}, "on_each_pair's_order": {"agree": 26, "disagree": 0, "too_close_to_tell": 2}, "mean_difference": -24.6, "mean_absolute_difference_as_percent_of_the_mean_size": 33.4, "mean_absolute_difference_in_changes_between_members_as_percent_of_their_mean_size": 38.5}}}]}